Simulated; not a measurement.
{"series": "Selective deposition: NiCp₂ [bis(cyclopentadienyl)nickel] on a layer of each inhibitor on bare TiN(100)", "what_changes": "the inhibitor", "about": "These values are gathered from the members' own records, and the series may have further members that aren't given here. A pair of members is compared in the methods that have both. The methods disagree on it if two put it in opposite orders, each by more than any stated margin, and it's otherwise too close to tell if one is within that margin. Signs are counted likewise. A percentage is null where the mean size is within the margin. Agreement between methods doesn't show that they're right.", "quantities": [{"quantity": "the whole precursor's adsorption energy on the full layer, in eV", "methods_and_checks": ["Plane-wave PAW DFT on slabs in the DFT code. Learned potentials proposed the structures, r²SCAN+rVV10 converged them, and any other method is a single point on those. Energies have no zero-point terms. Each member has the fastest of its searched reactions, by transition-state theory at 250 °C and 10 Pa, so the sort can change along the series. A product can fall back until its by-product leaves, or until a further step uses it up, which is assumed to take a second. An H atom that splits off an arriving molecule on a metal is assumed not to return. The layer is one packing in a small periodic cell, on an ideal slab, and a missing molecule repeats in every cell. A real layer has a range of gaps, and boundaries and dirt, and can spread aside to make room. A co-reactant can also change it, as by hydrolysing a silane's remaining ligands. So these numbers don't say whether a real film grows. No barrier in a layer has been checked against a measurement. Forty cases on layers were searched again, from another seed and with twice the effort. In r²SCAN+rVV10, 76 bound states moved by 0.06 eV on average (5% of the binding), and three were lower by 0.2 to 0.9 eV. 126 reactions' tops moved by 0.15 eV (13% of their mean distance from the gas's level): 12 were lower by 0.2 to 1.3 eV, and 14 higher by 0.2 to 1.0. So the fastest rate at 250 °C moved over a hundredfold on 17 of 75 faces. Both searches share their potentials and their rules for sites, and can miss the same path. These are calculated steps on ideal slabs, and no forecast of whether or where a film grows, even where the methods agree. A rule that we built on such steps called 22 of 50 published cases of selective deposition rightly (44%), where always saying “no selectivity” gets 25."], "members": [{"member": "aniline", "r²SCAN+rVV10": -0.49, "rev-vdW-DF2": -0.43, "optB88-vdW": -0.61}]}, {"quantity": "the energy of the fastest reaction's top on the full layer, from the reactants, in eV", "methods_and_checks": ["Plane-wave PAW DFT on slabs in the DFT code. Learned potentials proposed the structures, r²SCAN+rVV10 converged them, and any other method is a single point on those. Energies have no zero-point terms. Each member has the fastest of its searched reactions, by transition-state theory at 250 °C and 10 Pa, so the sort can change along the series. A product can fall back until its by-product leaves, or until a further step uses it up, which is assumed to take a second. An H atom that splits off an arriving molecule on a metal is assumed not to return. The layer is one packing in a small periodic cell, on an ideal slab, and a missing molecule repeats in every cell. A real layer has a range of gaps, and boundaries and dirt, and can spread aside to make room. A co-reactant can also change it, as by hydrolysing a silane's remaining ligands. So these numbers don't say whether a real film grows. No barrier in a layer has been checked against a measurement. Forty cases on layers were searched again, from another seed and with twice the effort. In r²SCAN+rVV10, 76 bound states moved by 0.06 eV on average (5% of the binding), and three were lower by 0.2 to 0.9 eV. 126 reactions' tops moved by 0.15 eV (13% of their mean distance from the gas's level): 12 were lower by 0.2 to 1.3 eV, and 14 higher by 0.2 to 1.0. So the fastest rate at 250 °C moved over a hundredfold on 17 of 75 faces. Both searches share their potentials and their rules for sites, and can miss the same path. These are calculated steps on ideal slabs, and no forecast of whether or where a film grows, even where the methods agree. A rule that we built on such steps called 22 of 50 published cases of selective deposition rightly (44%), where always saying “no selectivity” gets 25."], "members": [{"member": "aniline", "note": "[C₆H₆N]* + NiCp₂ → C₅H₅* + [C₆H₆N]Ni(C₅H₅), where the inhibitor's group is in square brackets. Its top is a constrained structure, and no saddle.", "r²SCAN+rVV10": 3.8, "rev-vdW-DF2": 4.17, "optB88-vdW": 3.89}]}, {"quantity": "the whole precursor's adsorption energy on the layer with one molecule missing, in eV", "methods_and_checks": ["Plane-wave PAW DFT on slabs in the DFT code. Learned potentials proposed the structures, r²SCAN+rVV10 converged them, and any other method is a single point on those. Energies have no zero-point terms. Each member has the fastest of its searched reactions, by transition-state theory at 250 °C and 10 Pa, so the sort can change along the series. A product can fall back until its by-product leaves, or until a further step uses it up, which is assumed to take a second. An H atom that splits off an arriving molecule on a metal is assumed not to return. The layer is one packing in a small periodic cell, on an ideal slab, and a missing molecule repeats in every cell. A real layer has a range of gaps, and boundaries and dirt, and can spread aside to make room. A co-reactant can also change it, as by hydrolysing a silane's remaining ligands. So these numbers don't say whether a real film grows. No barrier in a layer has been checked against a measurement. Forty cases on layers were searched again, from another seed and with twice the effort. In r²SCAN+rVV10, 76 bound states moved by 0.06 eV on average (5% of the binding), and three were lower by 0.2 to 0.9 eV. 126 reactions' tops moved by 0.15 eV (13% of their mean distance from the gas's level): 12 were lower by 0.2 to 1.3 eV, and 14 higher by 0.2 to 1.0. So the fastest rate at 250 °C moved over a hundredfold on 17 of 75 faces. Both searches share their potentials and their rules for sites, and can miss the same path. These are calculated steps on ideal slabs, and no forecast of whether or where a film grows, even where the methods agree. A rule that we built on such steps called 22 of 50 published cases of selective deposition rightly (44%), where always saying “no selectivity” gets 25."], "members": [{"member": "aniline", "r²SCAN+rVV10": -0.69, "rev-vdW-DF2": -0.61, "optB88-vdW": -0.85}]}, {"quantity": "the energy of the fastest reaction's top on the layer with one molecule missing, from the reactants, in eV", "methods_and_checks": ["Plane-wave PAW DFT on slabs in the DFT code. Learned potentials proposed the structures, r²SCAN+rVV10 converged them, and any other method is a single point on those. Energies have no zero-point terms. Each member has the fastest of its searched reactions, by transition-state theory at 250 °C and 10 Pa, so the sort can change along the series. A product can fall back until its by-product leaves, or until a further step uses it up, which is assumed to take a second. An H atom that splits off an arriving molecule on a metal is assumed not to return. The layer is one packing in a small periodic cell, on an ideal slab, and a missing molecule repeats in every cell. A real layer has a range of gaps, and boundaries and dirt, and can spread aside to make room. A co-reactant can also change it, as by hydrolysing a silane's remaining ligands. So these numbers don't say whether a real film grows. No barrier in a layer has been checked against a measurement. Forty cases on layers were searched again, from another seed and with twice the effort. In r²SCAN+rVV10, 76 bound states moved by 0.06 eV on average (5% of the binding), and three were lower by 0.2 to 0.9 eV. 126 reactions' tops moved by 0.15 eV (13% of their mean distance from the gas's level): 12 were lower by 0.2 to 1.3 eV, and 14 higher by 0.2 to 1.0. So the fastest rate at 250 °C moved over a hundredfold on 17 of 75 faces. Both searches share their potentials and their rules for sites, and can miss the same path. These are calculated steps on ideal slabs, and no forecast of whether or where a film grows, even where the methods agree. A rule that we built on such steps called 22 of 50 published cases of selective deposition rightly (44%), where always saying “no selectivity” gets 25."], "members": [{"member": "aniline", "note": "[C₆H₅N]H* + NiCp₂ → [C₆H₅N]Ni(C₅H₅)* + CpH, where the inhibitor's group is in square brackets.", "r²SCAN+rVV10": 2.17, "rev-vdW-DF2": 2.43, "optB88-vdW": 2.02}]}]}